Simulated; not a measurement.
{"material": "P2₁/c TaON(11-1) on Pa-3 MgSe₂(100)", "family": "junctions of semiconductors and insulators", "design": {"substrate": "MgSe2", "film": "TaON", "fit": 1}, "method": "One abrupt interface between two stoichiometric slabs in vacuum, at 0 K, with the film strained to the substrate. Each crystal was relaxed beforehand in r²SCAN+rVV10 in VASP. The learned potential PET-MAD ranked its faces and endings, and with D3 chose the arrangement, and but for a ferromagnet set the film's thinning and inner displacements and each slab's far face, which DFT holds as they are. r²SCAN+rVV10 in our DFT code (PAW, 480 eV, dipole correction) relaxed up to 6 Å on each side of the interface, and the same atoms of each slab alone, for up to three pairs of endings. The values are those of the pair with the highest work of separation less what its two cuts cost in the potential. Band edges are those of the unstrained bulk crystals in HSE06, plus any spin–orbit shift from r²SCAN in VASP, lined up by the atoms' potentials in each slab's middle, and followed to the interface along any field there.", "check_against_measurements": {"summary": "The valence offsets were compared with published measurements on 103 pairs, whatever face was measured, and the conduction offsets on 40, many of them derived from measured gaps. They were 0.91 and 0.93 eV off (root mean square). Half of the valence offsets were within 0.38 eV, but 19 missed by over 1 eV, and the worst by 3.9 eV. Sorted afterwards, those with a face that is said to be made neutral by a partly filled plane, or with a warning of a field, did no better than predicting no change, and those with a gap of over 6 eV were about 1.2 eV off. The work and the dipole are unchecked. About a fifth of the library was added after this comparison: most of its magnets, ordered alloys and semimetals, every crystal of over 24 atoms, and those with Pr, Nd or a noble gas.", "properties": {"valence offset": {"bar": "missed, with a mean error in a change of 0.92 eV, against a bar of 0.35 and 1.76 for predicting no change", "least_change_taken_as_resolved": "0.95 eV"}, "conduction offset": {"bar": "missed, with a mean error in a change of 0.70 eV, against a bar of 0.35 and 1.42 for predicting no change", "least_change_taken_as_resolved": "0.95 eV"}}}, "warnings": ["Nothing tests whether the two crystals would react, or whether this interface could be grown. Other faces, endings or oxygen contents can give very different values."], "substrate": {"formula": "MgSe2", "space_group": "Pa-3", "lattice_lengths_A": [6.441, 6.441, 6.441], "face": "(100)", "cells_in_the_ending": 1, "outer_planes_before_relaxing": "Se₂, Mg₂ at 0.7 Å, Se₂ at 1.4 Å", "hse06_gap_eV": 2.67, "spin_orbit_coupling_included": true, "bare_ionisation_energy_eV": 5.95, "bare_electron_affinity_eV": 3.29}, "film": {"formula": "TaON", "space_group": "P2_1/c", "lattice_lengths_A": [4.957, 5.031, 5.174], "face": "(11-1)", "cells_in_the_ending": 1, "outer_planes_before_relaxing": "O, N₂ at 0.4 Å, Ta₂O at 1.0 Å, Ta₂O at 1.4 Å", "hse06_gap_eV": 3.08, "spin_orbit_coupling_included": true, "bare_ionisation_energy_eV": 7.31, "bare_electron_affinity_eV": 4.23}, "fit": "2 cells of TaON(11-1) on 2 of MgSe₂(100), with [101] along [010], in 83.0 Å² and 216 atoms; the film is strained by +2.0% and −2.0% in the plane and +0.4% along its normal", "values": {"valence_offset_eV": -1.75, "conduction_offset_eV": -1.33, "work_of_separation_J_per_m2": 0.63, "shortest_distance_across_A": 2.08, "interface_dipole_eV": -0.39, "alignment": "staggered (type II), with the lower conduction edge in TaON and the higher valence edge in MgSe₂"}, "standard_errors": {}, "definitions": {"valence_offset_eV": "The film's valence edge less the substrate's.", "conduction_offset_eV": "The film's conduction edge less the substrate's.", "work_of_separation_J_per_m2": "The energy to part the interface into two relaxed slabs, with the film still strained.", "shortest_distance_across_A": "The shortest distance between an atom of the substrate and one of the film.", "interface_dipole_eV": "How far joining raises the film's levels against the substrate's, from where a common vacuum level puts them."}, "search": ["the learned potential PET-MAD, with D3's dispersion, relaxed 32 placings, and has a work of separation of 0.70 J/m² for this one", "MgSe₂ ends, before relaxing and in one cell of its face, in Se₂, Mg₂ at 0.7 Å, Se₂ at 1.4 Å", "TaON ends, before relaxing and in one cell of its face, in O, N₂ at 0.4 Å, Ta₂O at 1.0 Å, Ta₂O at 1.4 Å"], "other_endings": [], "bonding": "shortest distance across 2.08 Å (O–Mg, the film's atom first); contacts within 1.17 times their covalent radii and 0.7 Å of both atoms' shortest: O–Mg 2.4 per nm² at 2.08–2.16 Å, N–Mg 2.4 per nm² at 2.21–2.43 Å, Ta–Se 4.8 per nm² at 2.74–3.24 Å", "structure": {"cell_A": [[6.441, 0.0, 0.0], [0.0, 12.882, 0.0], [0.0, 0.0, 50.4]], "symbols": "Se Se Mg Mg Se Se Se Se Mg Mg Se Se Se Se Mg Mg Se Se Se Se Mg Mg Se Se Se Se Mg Mg Se Se Se Se Mg Mg Se Se Se Se Mg Mg Se Se Se Se Mg Mg Se Se Se Se Mg Mg Se Se Se Se Mg Mg Se Se Se Se Mg Mg Se Se Se Se Mg Mg Se Se O N N Ta O Ta Ta O Ta N N O O N N Ta O Ta Ta O Ta N N O O N N Ta O Ta Ta O Ta N N O O N N Ta O Ta Ta O Ta N N O O N N Ta O Ta Ta O Ta N N O O N N Ta O Ta Ta O Ta N N O O N N Ta O Ta Ta O Ta N N O O N N Ta O Ta Ta O Ta N N O O N N Ta O Ta Ta O Ta N N O O N N Ta O Ta Ta O Ta N N O O N N Ta O Ta Ta O Ta N N O O N N Ta O Ta Ta O Ta N N O", "substrate_atoms": 72, "positions_from_the_learned_potential_A": [[3.93, 4.03, 6.87], [5.73, 0.81, 6.88], [6.32, 3.25, 7.8], [3.34, 0.03, 7.8], [2.53, 2.61, 8.2], [0.69, 5.83, 8.2], [3.93, 5.73, 10.23], [5.73, 2.51, 10.23], [0.03, 12.86, 10.82], [3.18, 3.2, 10.82], [2.53, 0.69, 11.55], [0.69, 3.91, 11.55], [3.91, 3.91, 13.4], [5.76, 0.69, 13.4], [0.0, 3.22, 14.08], [3.22, 0.0, 14.08], [2.53, 2.53, 14.77], [0.69, 5.76, 14.77], [3.91, 5.76, 16.62], [5.76, 2.53, 16.62], [0.0, 0.0, 17.3], [3.22, 3.22, 17.3], [2.53, 0.69, 17.99], [0.69, 3.91, 17.99], [3.87, 3.9, 19.91], [5.75, 0.7, 19.81], [6.39, 3.16, 20.54], [3.22, 12.83, 20.54], [2.51, 2.51, 21.29], [0.66, 5.7, 21.05], [3.69, 5.76, 23.26], [5.67, 2.69, 23.32], [6.4, 0.14, 24.17], [3.07, 2.99, 24.0], [2.59, 0.4, 24.36], [0.7, 4.28, 24.39], [3.93, 10.47, 6.87], [5.73, 7.25, 6.88], [6.32, 9.69, 7.8], [3.34, 6.47, 7.8], [2.53, 9.05, 8.2], [0.69, 12.27, 8.2], [3.93, 12.17, 10.23], [5.73, 8.95, 10.23], [0.03, 6.42, 10.82], [3.18, 9.64, 10.82], [2.53, 7.13, 11.55], [0.69, 10.35, 11.55], [3.91, 10.35, 13.4], [5.76, 7.13, 13.4], [0.0, 9.66, 14.08], [3.22, 6.44, 14.08], [2.53, 8.98, 14.77], [0.69, 12.2, 14.77], [3.91, 12.2, 16.62], [5.76, 8.98, 16.62], [0.0, 6.44, 17.3], [3.22, 9.66, 17.3], [2.53, 7.13, 17.99], [0.69, 10.35, 17.99], [3.94, 10.34, 19.75], [5.73, 7.16, 19.79], [0.05, 9.72, 20.52], [3.22, 6.46, 20.54], [2.63, 8.99, 21.19], [0.66, 12.26, 21.26], [4.12, 12.11, 23.03], [5.7, 9.11, 23.05], [6.19, 6.53, 23.32], [3.52, 9.67, 24.45], [2.13, 7.45, 23.89], [0.9, 10.59, 24.03], [6.23, 7.03, 43.53], [3.33, 6.19, 43.2], [1.49, 9.3, 43.16], [1.56, 7.28, 42.76], [1.29, 4.93, 42.79], [0.05, 10.72, 42.5], [3.22, 9.97, 42.19], [5.14, 9.1, 42.4], [4.83, 7.05, 42.15], [5.12, 4.99, 41.73], [3.05, 8.05, 41.49], [0.48, 7.18, 41.15], [6.21, 10.96, 40.56], [3.55, 10.26, 40.16], [4.74, 6.86, 39.98], [1.75, 11.19, 39.69], [1.43, 9.14, 39.48], [3.39, 8.27, 39.44], [0.13, 7.57, 39.22], [2.08, 6.7, 39.12], [4.95, 11.15, 38.93], [5.23, 9.01, 38.68], [6.37, 5.62, 38.46], [3.69, 4.86, 38.12], [3.11, 8.58, 37.44], [0.45, 7.82, 37.1], [4.8, 10.9, 36.88], [5.08, 8.73, 36.63], [4.75, 6.74, 36.4], [0.25, 5.9, 36.34], [3.43, 5.15, 36.14], [2.15, 10.75, 36.09], [1.82, 8.75, 35.86], [2.11, 6.6, 35.6], [0.01, 9.66, 35.39], [3.8, 8.91, 35.05], [6.43, 6.19, 34.36], [3.77, 5.43, 34.02], [1.68, 8.51, 33.8], [1.96, 6.34, 33.55], [4.85, 10.79, 33.32], [0.36, 9.95, 33.26], [3.54, 9.2, 33.07], [5.48, 8.36, 33.01], [5.15, 6.36, 32.78], [2.21, 10.65, 32.52], [3.34, 7.27, 32.31], [0.68, 6.52, 31.97], [0.09, 10.24, 31.29], [3.88, 9.49, 30.91], [5.0, 6.11, 30.72], [2.07, 10.39, 30.45], [1.73, 8.39, 30.26], [3.66, 7.54, 30.19], [0.41, 6.8, 29.98], [2.34, 5.96, 29.94], [5.3, 10.37, 29.68], [5.53, 8.25, 29.39], [0.21, 4.83, 29.26], [0.82, 10.53, 28.83], [3.36, 7.87, 28.21], [0.75, 6.94, 27.9], [5.17, 10.19, 27.59], [5.48, 8.05, 27.32], [5.1, 5.97, 26.92], [0.54, 5.07, 27.18], [0.53, 10.9, 26.81], [2.7, 10.44, 26.19], [2.24, 7.67, 26.62], [2.34, 5.71, 26.33], [0.6, 8.87, 26.38], [4.1, 8.22, 25.88], [3.01, 0.59, 43.53], [0.11, 12.63, 43.2], [4.71, 2.86, 43.16], [4.78, 0.84, 42.76], [4.51, 11.37, 42.79], [3.27, 4.28, 42.5], [6.44, 3.53, 42.19], [1.92, 2.66, 42.4], [1.61, 0.61, 42.15], [1.9, 11.43, 41.73], [6.27, 1.61, 41.49], [3.7, 0.74, 41.15], [2.99, 4.51, 40.56], [0.33, 3.82, 40.16], [1.52, 0.42, 39.98], [4.97, 4.75, 39.69], [4.65, 2.7, 39.48], [0.17, 1.83, 39.44], [3.35, 1.13, 39.22], [5.3, 0.26, 39.12], [1.73, 4.71, 38.93], [2.01, 2.57, 38.68], [3.15, 12.06, 38.46], [0.47, 11.3, 38.12], [6.33, 2.14, 37.44], [3.67, 1.38, 37.1], [1.58, 4.46, 36.88], [1.86, 2.29, 36.63], [1.53, 0.29, 36.4], [3.47, 12.34, 36.34], [0.21, 11.59, 36.14], [5.37, 4.31, 36.09], [5.04, 2.31, 35.86], [5.33, 0.16, 35.6], [3.23, 3.22, 35.39], [0.58, 2.47, 35.05], [3.21, 12.63, 34.36], [0.55, 11.88, 34.02], [4.9, 2.06, 33.8], [5.18, 12.78, 33.55], [1.63, 4.34, 33.32], [3.58, 3.51, 33.26], [0.32, 2.76, 33.07], [2.26, 1.92, 33.01], [1.93, 12.8, 32.78], [5.43, 4.21, 32.52], [0.12, 0.83, 32.31], [3.9, 0.08, 31.97], [3.31, 3.8, 31.29], [0.64, 3.03, 30.96], [1.79, 12.52, 30.72], [5.27, 3.94, 30.5], [4.93, 1.95, 30.28], [0.44, 1.08, 30.21], [3.62, 0.37, 30.0], [5.58, 12.41, 29.9], [2.0, 3.92, 29.75], [2.27, 1.78, 29.45], [3.48, 11.3, 29.2], [3.96, 4.16, 28.93], [0.1, 1.48, 28.25], [3.94, 0.72, 27.88], [1.86, 3.62, 27.71], [2.1, 1.59, 27.31], [1.77, 12.43, 27.29], [3.82, 11.66, 27.16], [3.71, 4.38, 27.02], [5.62, 3.57, 26.96], [5.34, 1.56, 26.71], [5.53, 12.36, 26.18], [3.55, 2.61, 26.1], [0.72, 1.57, 25.85]], "relaxed_positions_A": [[3.93, 4.03, 6.87], [5.73, 0.81, 6.88], [6.32, 3.25, 7.8], [3.34, 0.03, 7.8], [2.53, 2.61, 8.2], [0.69, 5.83, 8.2], [3.93, 5.73, 10.23], [5.73, 2.51, 10.23], [0.03, 12.86, 10.82], [3.18, 3.2, 10.82], [2.53, 0.69, 11.55], [0.69, 3.91, 11.55], [3.91, 3.91, 13.4], [5.76, 0.69, 13.4], [0.0, 3.22, 14.08], [3.22, 0.0, 14.08], [2.53, 2.53, 14.77], [0.69, 5.76, 14.77], [3.91, 5.76, 16.62], [5.76, 2.53, 16.62], [0.0, 0.0, 17.3], [3.22, 3.22, 17.3], [2.53, 0.69, 17.99], [0.69, 3.91, 17.99], [3.86, 3.9, 19.94], [5.73, 0.71, 19.83], [6.41, 3.16, 20.52], [3.2, 12.83, 20.53], [2.51, 2.51, 21.34], [0.65, 5.7, 21.09], [3.7, 5.74, 23.3], [5.67, 2.66, 23.41], [6.33, 0.06, 23.99], [3.07, 2.97, 24.05], [2.54, 0.38, 24.41], [0.69, 4.27, 24.46], [3.93, 10.47, 6.87], [5.73, 7.25, 6.88], [6.32, 9.69, 7.8], [3.34, 6.47, 7.8], [2.53, 9.05, 8.2], [0.69, 12.27, 8.2], [3.93, 12.17, 10.23], [5.73, 8.95, 10.23], [0.03, 6.42, 10.82], [3.18, 9.64, 10.82], [2.53, 7.13, 11.55], [0.69, 10.35, 11.55], [3.91, 10.35, 13.4], [5.76, 7.13, 13.4], [0.0, 9.66, 14.08], [3.22, 6.44, 14.08], [2.53, 8.98, 14.77], [0.69, 12.2, 14.77], [3.91, 12.2, 16.62], [5.76, 8.98, 16.62], [0.0, 6.44, 17.3], [3.22, 9.66, 17.3], [2.53, 7.13, 17.99], [0.69, 10.35, 17.99], [3.92, 10.34, 19.77], [5.72, 7.14, 19.81], [0.04, 9.7, 20.52], [3.21, 6.47, 20.54], [2.6, 9.0, 21.21], [0.64, 12.26, 21.27], [4.0, 12.05, 23.04], [5.67, 9.06, 23.08], [6.2, 6.51, 23.36], [3.52, 9.66, 24.48], [2.15, 7.44, 23.96], [0.83, 10.55, 24.07], [6.27, 7.02, 43.6], [3.37, 6.18, 43.27], [1.53, 9.3, 43.23], [1.6, 7.27, 42.83], [1.33, 4.92, 42.86], [0.09, 10.72, 42.57], [3.26, 9.96, 42.26], [5.18, 9.1, 42.47], [4.87, 7.04, 42.22], [5.16, 4.99, 41.8], [3.09, 8.05, 41.56], [0.52, 7.17, 41.23], [6.25, 10.95, 40.63], [3.59, 10.26, 40.23], [4.78, 6.85, 40.05], [1.79, 11.19, 39.76], [1.47, 9.13, 39.55], [3.43, 8.27, 39.51], [0.17, 7.56, 39.29], [2.12, 6.69, 39.19], [4.99, 11.15, 39.0], [5.27, 9.0, 38.75], [6.41, 5.62, 38.53], [3.73, 4.85, 38.19], [3.15, 8.58, 37.51], [0.49, 7.82, 37.17], [4.84, 10.89, 36.95], [5.12, 8.73, 36.7], [4.79, 6.73, 36.47], [0.29, 5.89, 36.41], [3.47, 5.14, 36.21], [2.19, 10.75, 36.16], [1.86, 8.75, 35.93], [2.15, 6.59, 35.67], [0.05, 9.65, 35.46], [3.84, 8.9, 35.12], [6.47, 6.19, 34.43], [3.81, 5.43, 34.09], [1.72, 8.5, 33.87], [2.0, 6.34, 33.62], [4.89, 10.78, 33.39], [0.4, 9.94, 33.33], [3.58, 9.19, 33.14], [5.52, 8.36, 33.08], [5.19, 6.36, 32.85], [2.25, 10.64, 32.59], [3.38, 7.26, 32.38], [0.72, 6.51, 32.04], [0.13, 10.24, 31.36], [3.92, 9.49, 30.99], [5.04, 6.1, 30.79], [2.11, 10.39, 30.51], [1.76, 8.38, 30.34], [3.7, 7.54, 30.26], [0.45, 6.8, 30.04], [2.39, 5.95, 30.02], [5.34, 10.36, 29.74], [5.57, 8.26, 29.47], [0.25, 4.82, 29.32], [0.86, 10.52, 28.92], [3.41, 7.85, 28.29], [0.78, 6.92, 27.98], [5.21, 10.2, 27.65], [5.51, 8.05, 27.39], [5.13, 5.96, 27.0], [0.56, 5.05, 27.24], [0.56, 10.9, 26.85], [2.74, 10.47, 26.23], [2.29, 7.65, 26.69], [2.38, 5.7, 26.42], [0.67, 8.87, 26.49], [4.13, 8.22, 25.97], [3.05, 0.58, 43.6], [0.15, 12.62, 43.27], [4.75, 2.86, 43.23], [4.82, 0.83, 42.83], [4.55, 11.36, 42.86], [3.32, 4.28, 42.57], [6.48, 3.52, 42.26], [1.96, 2.66, 42.47], [1.65, 0.6, 42.22], [1.94, 11.43, 41.8], [6.31, 1.6, 41.56], [3.74, 0.73, 41.23], [3.03, 4.51, 40.63], [0.37, 3.82, 40.23], [1.56, 0.41, 40.05], [5.02, 4.75, 39.76], [4.69, 2.69, 39.55], [0.21, 1.83, 39.51], [3.4, 1.12, 39.29], [5.34, 0.25, 39.19], [1.77, 4.71, 39.0], [2.05, 2.56, 38.75], [3.19, 12.06, 38.53], [0.51, 11.29, 38.19], [6.37, 2.13, 37.51], [3.71, 1.38, 37.17], [1.62, 4.45, 36.95], [1.9, 2.29, 36.7], [1.57, 0.29, 36.47], [3.51, 12.34, 36.41], [0.25, 11.58, 36.21], [5.41, 4.3, 36.16], [5.09, 2.31, 35.93], [5.37, 0.15, 35.67], [3.27, 3.21, 35.46], [0.62, 2.46, 35.12], [3.25, 12.63, 34.43], [0.59, 11.87, 34.09], [4.94, 2.06, 33.87], [5.22, 12.78, 33.62], [1.67, 4.34, 33.39], [3.62, 3.5, 33.33], [0.36, 2.75, 33.14], [2.3, 1.91, 33.08], [1.97, 12.8, 32.85], [5.47, 4.2, 32.59], [0.16, 0.82, 32.38], [3.94, 0.07, 32.04], [3.36, 3.8, 31.36], [0.68, 3.02, 31.05], [1.83, 12.51, 30.79], [5.32, 3.94, 30.57], [4.97, 1.95, 30.35], [0.48, 1.08, 30.27], [3.66, 0.36, 30.05], [5.62, 12.4, 29.98], [2.04, 3.92, 29.82], [2.31, 1.78, 29.54], [3.52, 11.29, 29.25], [4.01, 4.15, 29.0], [0.14, 1.45, 28.33], [3.98, 0.73, 27.94], [1.9, 3.62, 27.79], [2.13, 1.6, 27.39], [1.8, 12.41, 27.37], [3.85, 11.65, 27.22], [3.74, 4.36, 27.09], [5.65, 3.55, 27.04], [5.38, 1.53, 26.75], [5.57, 12.36, 26.22], [3.58, 2.6, 26.16], [0.79, 1.59, 25.97]], "largest_force_eV_per_A": 0.06}, "run_times": ["structure search with the learned potential PET-MAD and D3 (216 atoms): 499 s on 16 vCPUs (AMD EPYC).", "r²SCAN+rVV10 potentials and edges of a bulk crystal in our DFT code, 2 runs (12 atoms): 6 to 12 s each on 16 vCPUs (AMD EPYC, Intel Xeon).", "HSE06 band edges of a bulk crystal in our DFT code, 2 runs (12 atoms): 8 to 14 s each on 16 vCPUs (AMD EPYC).", "r²SCAN+rVV10 relaxation of a slab in our DFT code, 4 runs (72 to 216 atoms): 49 to 3,656 s each on 16 vCPUs (AMD EPYC, Intel Xeon).", "r²SCAN+rVV10 single point of a slab in our DFT code, 3 runs (72 to 216 atoms): 63 to 284 s each on 16 vCPUs (AMD EPYC)."]}